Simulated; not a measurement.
{"formula": "La2ZnS4", "space_group": "Pnma", "property": "Bader charges", "method": {"name": "r²SCAN+rVV10, with Bader's analysis of the density", "program": "our DFT code", "known_error": "In our tests on over 100 crystals, our DFT code's and VASP's mean charges of an element differed by 0.01 e in the median, and by about 0.3 e at most, in perchlorates, where our DFT code's match a calculation with all the electrons."}, "notes": ["A Bader charge is not an oxidation state: in a salt it's usually smaller, and in an alloy it also counts how the atoms share the space.", "Our own script averages the atoms' charges, and gives any maximum of the density on a bond between two like atoms of a non-metal or metalloid to those atoms.", "The remaining notes are on the crystal's structure and ground state.", "The gap in r²SCAN+rVV10 is typically 20 to 30% too narrow, by our tests."], "values": {"mean_charges_e": {"La": 1.97, "Zn": 0.94, "S": -1.22}, "mean_basin_volumes_Å3": {"La": 21.7, "Zn": 13.6, "S": 33.4}}, "structure": {"cell": {"a": 14.112, "b": 8.438, "c": 6.4}, "sites": [["La", "4a", 0, 0, 0], ["La", "4c", 0.229, 0.25, 0.4829], ["Zn", "4c", 0.4051, 0.25, 0.9066], ["S", "4c", 0.0616, 0.25, 0.7329], ["S", "4c", 0.4101, 0.25, 0.2645], ["S", "8d", 0.1693, 0.5291, 0.2515]], "relaxed_in": "r²SCAN+rVV10", "starting_structure": "a guess, made by putting other elements into another crystal's structure, and relaxing or resizing it with learned potentials"}, "ground_state": {"method": "r²SCAN+rVV10", "program": "our DFT code", "energy_above_hull_meV_per_atom": 95, "magnetic_order": "none"}, "run_times": {"this_property": ["Our DFT code, r²SCAN+rVV10 single point with Bader charges (28 atoms, 48 k-points): 24 s on 16 vCPUs (AMD EPYC)."]}}